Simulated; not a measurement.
{"series": "Thermal ALD from Mo(CO)6 and SiCl4 and then H2", "what_changes": "the film or its face", "about": "These values are gathered from the members' own records, and the series may have further members that aren't given here. A pair of members is compared in the methods that have both. The methods disagree on it if two put it in opposite orders, each by more than any stated margin, and it's otherwise too close to tell if one is within that margin. Signs are counted likewise. A percentage is null where the mean size is within the margin. Agreement between methods doesn't show that they're right.", "quantities": [{"quantity": "the lowest temperature at which the precursor by itself goes on depositing its metal, or a carbide, nitride, oxide or phosphide of it, in K", "methods_and_checks": ["Our own mean-field simulations of thermal ALD on one face of the film, every 25 °C from 50 to 650 °C, with rate constants from plane-wave DFT: rev-vdW-DF2's structures and vibrations, and each functional's single points. Doses are 10 Pa of the precursor for 2 s and 100 Pa of each co-reactant for 10 s. optB88-vdW is close kin to rev-vdW-DF2, and RPBE has no dispersion, which can give a molecule a false barrier to landing. The model has only the film's own surface and buries free carbon only where a quantity says so, so it can miss the decomposition that ends a real window. It assumes that by-products never return, so that an uphill cycle can run, that a dose of Si or B limits itself, and that just one layer of a compound film can react in a cycle, and mixes freely. It also assumes that H and a co-reactant's own species don't crowd the precursor's, though in DFT's layers they do. Many windows rest on that, so a note gives rev-vdW-DF2's value with shared crowding where it differs. Each cycle has its own list of steps, whose choice can change a carbon-bearing precursor's growth hundreds of times, and decide whether there is any. A full layer can jam, since a step's products need their whole size in it, which can give a false lack of growth. Growth can be very sensitive to those sizes: making one residue 7% smaller cut one cycle's a hundredfold, and giving fragments that differ only in H their own sizes, in place of one, moved some onsets by over 200 K, in several functionals alike. Growth counts as the film's where it's near its composition, the precursor doesn't go on depositing with its residues, and no one foreign solid stays favoured, with over one atom a nm² of its foreign elements on the face, through all the doses (in unlimited growth, the precursor's) of the last cycle, or of most of the last ones where they swing. One usually is after some dose, so a real film may be impure. Growth doesn't count as self-limited where a longer dose of the precursor, or of a co-reactant with Al or Zn, was found to raise the deposit steeply, to several layers. All four functionals put every checked deposition from a halide, a carbonyl or RuO4 too far uphill, by about half of its enthalpy's mean size, so a lack of growth, or etching, may be false even where they agree. This model missed our pass mark against published processes (70% of each outcome right, and temperatures within 50 K, better than guessing their median and 75% in order). So did an earlier version, whose cases guided its changes. It ran at its own doses, on flat faces, and is fitted to no case, but wasn't built blind to any. Growth counted, self-limited or not, at any temperature that the paper tried, unless one foreign solid stayed favoured. The figures are rev-vdW-DF2's. Its new cases are too few for a pass. Of 6 processes that grew the metal, it grew it in 3, but all of those are just old cases with one more dose. In 6 that grew an oxide or a nitride, it grew no metal, but nothing else either. For 7 precursors, its temperatures of decomposition were a mean 219 K from the published ones (42% of the absolute temperature; +162 K with its sign), or 120 K (23%; +40 K) if their carbon can become graphite, against 85 K for guessing their median. Many of the published ones are only upper bounds, and one is disputed. On the old cases, which are no test of the changes, it grew the metal in 19 of the 24 that did (RPBE in 4, and rev-vdW-DF2 in 2 if every adsorbate crowds every other), and wrongly in 3 of the 11 that didn't. It was off by 78 K (16%; +58 K) in 18 lowest reported temperatures of growth, against 47 K for guessing, and by 267 K (50%; +255 K) in 8 of decomposition, or 126 K (24%; +37 K) with graphite, against 86 K. Temperatures outside 50 to 650 °C count as those ends, and without graphite 9 of the 15 precursors didn't decompose below 650 °C. Most of the processes that grew the metal burn the ligands of Ru, Rh or Ir, and none confirms the model's growth from a chloride, or of a silicide or an aluminide. The model also missed our pass mark on published processes for Co, Cu, Ni, Pt, W and four nitrides, with no silicide or aluminide among them. They were listed beforehand, but the model was then changed after runs on closely related cycles, and a few weren't calculated. In rev-vdW-DF2 it grew the metal in 13 of 15 that did (7 if every adsorbate crowds every other, and 4 in RPBE), though two of those were only a Cu precursor's own decomposition. The count stayed at 13 until more of nitrogen's steps were added, which made it 14, but that came after these results had been seen, so the gain is no test. It grew the metal in just 2 of 12 more that had been set aside as poorer tests. It grew a conducting nitride in 2 of 10 that did, and only from 450 °C. Of 28 that gave an oxide, another nitride or nothing, it wrongly grew the conductor in 11 (4 with that crowding), and nothing in 14. With O₂ or O₃ as the only co-reactant, all 12 processes of Co, Cu, Ni and W really gave oxides, but it gave the metal in 7. It was off by a mean 122 K (23% of the absolute temperature; +89 K with its sign) in 11 lowest reported temperatures of growth, most of all on the nitrides, against 79 K for guessing their median. In 11 temperatures of decomposition, many only bounds and none on Cu or Ni, it was off by 264 K (51%; +264 K), or 135 K (26%; +84 K) with graphite, against 66 K. Those figures count as 650 °C the 2 that didn't grow below that, and the 7 that didn't decompose (1 with graphite)."], "members": [{"member": "Mo₃Si(110)", "note": "No temperature can be given in rev-vdW-DF2, r²SCAN+rVV10 and RPBE. Any metal from the precursor by itself grows at this compound face's rates, though it would soon cover the face, so such growth may be false. The precursor's carbon has no sink in the model's main runs, so any that stays shuts the face, and limits the growth by assumption. A lack of deposition by the precursor alone, or a window's upper end, is therefore no sign that it's stable. In the other limit, if its carbon can also become graphite with no barrier, which may be too easy, the precursor alone still stops up to 650 °C in rev-vdW-DF2. Other residues, or fragments that don't reach bare C, can still shut the face, so that is no sign of stability either.", "optB88-vdW": 873.0}, {"member": "Mo₅Si₃(110)", "note": "No temperature can be given in RPBE. Any metal from the precursor by itself grows at this compound face's rates, though it would soon cover the face, so such growth may be false. The precursor's carbon has no sink in the model's main runs, so any that stays shuts the face, and limits the growth by assumption. A lack of deposition by the precursor alone, or a window's upper end, is therefore no sign that it's stable. In the other limit, if its carbon can also become graphite with no barrier, which may be too easy, the precursor alone first goes on depositing at 450 °C in rev-vdW-DF2. Only bare C atoms and chains become graphite, so any other fragments can jam the face, and delay that by over 100 K.", "rev-vdW-DF2": 723.0, "r²SCAN+rVV10": 648.0}, {"member": "hexagonal MoSi₂(10-11)", "note": "No temperature can be given in rev-vdW-DF2, r²SCAN+rVV10, optB88-vdW and RPBE. The precursor's carbon has no sink in the model's main runs, so any that stays shuts the face, and limits the growth by assumption. A lack of deposition by the precursor alone, or a window's upper end, is therefore no sign that it's stable. In the other limit, if its carbon can also become graphite with no barrier, which may be too easy, the precursor alone still stops up to 650 °C in rev-vdW-DF2. Other residues, or fragments that don't reach bare C, can still shut the face, so that is no sign of stability either."}, {"member": "tetragonal MoSi₂(110)", "note": "No temperature can be given in RPBE. Any metal from the precursor by itself grows at this compound face's rates, though it would soon cover the face, so such growth may be false. The precursor's carbon has no sink in the model's main runs, so any that stays shuts the face, and limits the growth by assumption. A lack of deposition by the precursor alone, or a window's upper end, is therefore no sign that it's stable. In the other limit, if its carbon can also become graphite with no barrier, which may be too easy, the precursor alone first goes on depositing at 225 °C in rev-vdW-DF2. Only bare C atoms and chains become graphite, so any other fragments can jam the face, and delay that by over 100 K.", "rev-vdW-DF2": 498.0, "r²SCAN+rVV10": 523.0, "optB88-vdW": 498.0}, {"member": "tetragonal MoSi₂(112)", "note": "No temperature can be given in rev-vdW-DF2, r²SCAN+rVV10, optB88-vdW and RPBE. The precursor's carbon has no sink in the model's main runs, so any that stays shuts the face, and limits the growth by assumption. A lack of deposition by the precursor alone, or a window's upper end, is therefore no sign that it's stable. In the other limit, if its carbon can also become graphite with no barrier, which may be too easy, the precursor alone still stops up to 650 °C in rev-vdW-DF2. Other residues, or fragments that don't reach bare C, can still shut the face, so that is no sign of stability either."}]}, {"quantity": "the lowest temperature at which the precursor by itself goes on depositing if its carbon can also become graphite with no barrier, in K", "methods_and_checks": ["Our own mean-field simulations of thermal ALD on one face of the film, every 25 °C from 50 to 650 °C, with rate constants from plane-wave DFT: rev-vdW-DF2's structures and vibrations, and each functional's single points. Doses are 10 Pa of the precursor for 2 s and 100 Pa of each co-reactant for 10 s. optB88-vdW is close kin to rev-vdW-DF2, and RPBE has no dispersion, which can give a molecule a false barrier to landing. The model has only the film's own surface and buries free carbon only where a quantity says so, so it can miss the decomposition that ends a real window. It assumes that by-products never return, so that an uphill cycle can run, that a dose of Si or B limits itself, and that just one layer of a compound film can react in a cycle, and mixes freely. It also assumes that H and a co-reactant's own species don't crowd the precursor's, though in DFT's layers they do. Many windows rest on that, so a note gives rev-vdW-DF2's value with shared crowding where it differs. Each cycle has its own list of steps, whose choice can change a carbon-bearing precursor's growth hundreds of times, and decide whether there is any. A full layer can jam, since a step's products need their whole size in it, which can give a false lack of growth. Growth can be very sensitive to those sizes: making one residue 7% smaller cut one cycle's a hundredfold, and giving fragments that differ only in H their own sizes, in place of one, moved some onsets by over 200 K, in several functionals alike. Growth counts as the film's where it's near its composition, the precursor doesn't go on depositing with its residues, and no one foreign solid stays favoured, with over one atom a nm² of its foreign elements on the face, through all the doses (in unlimited growth, the precursor's) of the last cycle, or of most of the last ones where they swing. One usually is after some dose, so a real film may be impure. Growth doesn't count as self-limited where a longer dose of the precursor, or of a co-reactant with Al or Zn, was found to raise the deposit steeply, to several layers. All four functionals put every checked deposition from a halide, a carbonyl or RuO4 too far uphill, by about half of its enthalpy's mean size, so a lack of growth, or etching, may be false even where they agree. This model missed our pass mark against published processes (70% of each outcome right, and temperatures within 50 K, better than guessing their median and 75% in order). So did an earlier version, whose cases guided its changes. It ran at its own doses, on flat faces, and is fitted to no case, but wasn't built blind to any. Growth counted, self-limited or not, at any temperature that the paper tried, unless one foreign solid stayed favoured. The figures are rev-vdW-DF2's. Its new cases are too few for a pass. Of 6 processes that grew the metal, it grew it in 3, but all of those are just old cases with one more dose. In 6 that grew an oxide or a nitride, it grew no metal, but nothing else either. For 7 precursors, its temperatures of decomposition were a mean 219 K from the published ones (42% of the absolute temperature; +162 K with its sign), or 120 K (23%; +40 K) if their carbon can become graphite, against 85 K for guessing their median. Many of the published ones are only upper bounds, and one is disputed. On the old cases, which are no test of the changes, it grew the metal in 19 of the 24 that did (RPBE in 4, and rev-vdW-DF2 in 2 if every adsorbate crowds every other), and wrongly in 3 of the 11 that didn't. It was off by 78 K (16%; +58 K) in 18 lowest reported temperatures of growth, against 47 K for guessing, and by 267 K (50%; +255 K) in 8 of decomposition, or 126 K (24%; +37 K) with graphite, against 86 K. Temperatures outside 50 to 650 °C count as those ends, and without graphite 9 of the 15 precursors didn't decompose below 650 °C. Most of the processes that grew the metal burn the ligands of Ru, Rh or Ir, and none confirms the model's growth from a chloride, or of a silicide or an aluminide. The model also missed our pass mark on published processes for Co, Cu, Ni, Pt, W and four nitrides, with no silicide or aluminide among them. They were listed beforehand, but the model was then changed after runs on closely related cycles, and a few weren't calculated. In rev-vdW-DF2 it grew the metal in 13 of 15 that did (7 if every adsorbate crowds every other, and 4 in RPBE), though two of those were only a Cu precursor's own decomposition. The count stayed at 13 until more of nitrogen's steps were added, which made it 14, but that came after these results had been seen, so the gain is no test. It grew the metal in just 2 of 12 more that had been set aside as poorer tests. It grew a conducting nitride in 2 of 10 that did, and only from 450 °C. Of 28 that gave an oxide, another nitride or nothing, it wrongly grew the conductor in 11 (4 with that crowding), and nothing in 14. With O₂ or O₃ as the only co-reactant, all 12 processes of Co, Cu, Ni and W really gave oxides, but it gave the metal in 7. It was off by a mean 122 K (23% of the absolute temperature; +89 K with its sign) in 11 lowest reported temperatures of growth, most of all on the nitrides, against 79 K for guessing their median. In 11 temperatures of decomposition, many only bounds and none on Cu or Ni, it was off by 264 K (51%; +264 K), or 135 K (26%; +84 K) with graphite, against 66 K. Those figures count as 650 °C the 2 that didn't grow below that, and the 7 that didn't decompose (1 with graphite)."], "members": [{"member": "Mo₃Si(110)", "note": "No temperature can be given in rev-vdW-DF2, r²SCAN+rVV10 and RPBE. Any metal from the precursor by itself grows at this compound face's rates, though it would soon cover the face, so such growth may be false. The precursor's carbon has no sink in the model's main runs, so any that stays shuts the face, and limits the growth by assumption. A lack of deposition by the precursor alone, or a window's upper end, is therefore no sign that it's stable. In the other limit, if its carbon can also become graphite with no barrier, which may be too easy, the precursor alone still stops up to 650 °C in rev-vdW-DF2. Other residues, or fragments that don't reach bare C, can still shut the face, so that is no sign of stability either.", "optB88-vdW": 873.0}, {"member": "Mo₅Si₃(110)", "note": "No temperature can be given in RPBE. Any metal from the precursor by itself grows at this compound face's rates, though it would soon cover the face, so such growth may be false. The precursor's carbon has no sink in the model's main runs, so any that stays shuts the face, and limits the growth by assumption. A lack of deposition by the precursor alone, or a window's upper end, is therefore no sign that it's stable. In the other limit, if its carbon can also become graphite with no barrier, which may be too easy, the precursor alone first goes on depositing at 450 °C in rev-vdW-DF2. Only bare C atoms and chains become graphite, so any other fragments can jam the face, and delay that by over 100 K.", "rev-vdW-DF2": 723.0, "r²SCAN+rVV10": 648.0}, {"member": "hexagonal MoSi₂(10-11)", "note": "No temperature can be given in rev-vdW-DF2, r²SCAN+rVV10, optB88-vdW and RPBE. The precursor's carbon has no sink in the model's main runs, so any that stays shuts the face, and limits the growth by assumption. A lack of deposition by the precursor alone, or a window's upper end, is therefore no sign that it's stable. In the other limit, if its carbon can also become graphite with no barrier, which may be too easy, the precursor alone still stops up to 650 °C in rev-vdW-DF2. Other residues, or fragments that don't reach bare C, can still shut the face, so that is no sign of stability either."}, {"member": "tetragonal MoSi₂(110)", "note": "No temperature can be given in RPBE. Any metal from the precursor by itself grows at this compound face's rates, though it would soon cover the face, so such growth may be false. The precursor's carbon has no sink in the model's main runs, so any that stays shuts the face, and limits the growth by assumption. A lack of deposition by the precursor alone, or a window's upper end, is therefore no sign that it's stable. In the other limit, if its carbon can also become graphite with no barrier, which may be too easy, the precursor alone first goes on depositing at 225 °C in rev-vdW-DF2. Only bare C atoms and chains become graphite, so any other fragments can jam the face, and delay that by over 100 K.", "rev-vdW-DF2": 498.0, "r²SCAN+rVV10": 523.0, "optB88-vdW": 498.0}, {"member": "tetragonal MoSi₂(112)", "note": "No temperature can be given in rev-vdW-DF2, r²SCAN+rVV10, optB88-vdW and RPBE. The precursor's carbon has no sink in the model's main runs, so any that stays shuts the face, and limits the growth by assumption. A lack of deposition by the precursor alone, or a window's upper end, is therefore no sign that it's stable. In the other limit, if its carbon can also become graphite with no barrier, which may be too easy, the precursor alone still stops up to 650 °C in rev-vdW-DF2. Other residues, or fragments that don't reach bare C, can still shut the face, so that is no sign of stability either."}]}, {"quantity": "the width of the film's window of self-limited growth up to 400 °C, in K (25 for each temperature in it)", "methods_and_checks": ["Our own mean-field simulations of thermal ALD on one face of the film, every 25 °C from 50 to 650 °C, with rate constants from plane-wave DFT: rev-vdW-DF2's structures and vibrations, and each functional's single points. Doses are 10 Pa of the precursor for 2 s and 100 Pa of each co-reactant for 10 s. optB88-vdW is close kin to rev-vdW-DF2, and RPBE has no dispersion, which can give a molecule a false barrier to landing. The model has only the film's own surface and buries free carbon only where a quantity says so, so it can miss the decomposition that ends a real window. It assumes that by-products never return, so that an uphill cycle can run, that a dose of Si or B limits itself, and that just one layer of a compound film can react in a cycle, and mixes freely. It also assumes that H and a co-reactant's own species don't crowd the precursor's, though in DFT's layers they do. Many windows rest on that, so a note gives rev-vdW-DF2's value with shared crowding where it differs. Each cycle has its own list of steps, whose choice can change a carbon-bearing precursor's growth hundreds of times, and decide whether there is any. A full layer can jam, since a step's products need their whole size in it, which can give a false lack of growth. Growth can be very sensitive to those sizes: making one residue 7% smaller cut one cycle's a hundredfold, and giving fragments that differ only in H their own sizes, in place of one, moved some onsets by over 200 K, in several functionals alike. Growth counts as the film's where it's near its composition, the precursor doesn't go on depositing with its residues, and no one foreign solid stays favoured, with over one atom a nm² of its foreign elements on the face, through all the doses (in unlimited growth, the precursor's) of the last cycle, or of most of the last ones where they swing. One usually is after some dose, so a real film may be impure. Growth doesn't count as self-limited where a longer dose of the precursor, or of a co-reactant with Al or Zn, was found to raise the deposit steeply, to several layers. All four functionals put every checked deposition from a halide, a carbonyl or RuO4 too far uphill, by about half of its enthalpy's mean size, so a lack of growth, or etching, may be false even where they agree. This model missed our pass mark against published processes (70% of each outcome right, and temperatures within 50 K, better than guessing their median and 75% in order). So did an earlier version, whose cases guided its changes. It ran at its own doses, on flat faces, and is fitted to no case, but wasn't built blind to any. Growth counted, self-limited or not, at any temperature that the paper tried, unless one foreign solid stayed favoured. The figures are rev-vdW-DF2's. Its new cases are too few for a pass. Of 6 processes that grew the metal, it grew it in 3, but all of those are just old cases with one more dose. In 6 that grew an oxide or a nitride, it grew no metal, but nothing else either. For 7 precursors, its temperatures of decomposition were a mean 219 K from the published ones (42% of the absolute temperature; +162 K with its sign), or 120 K (23%; +40 K) if their carbon can become graphite, against 85 K for guessing their median. Many of the published ones are only upper bounds, and one is disputed. On the old cases, which are no test of the changes, it grew the metal in 19 of the 24 that did (RPBE in 4, and rev-vdW-DF2 in 2 if every adsorbate crowds every other), and wrongly in 3 of the 11 that didn't. It was off by 78 K (16%; +58 K) in 18 lowest reported temperatures of growth, against 47 K for guessing, and by 267 K (50%; +255 K) in 8 of decomposition, or 126 K (24%; +37 K) with graphite, against 86 K. Temperatures outside 50 to 650 °C count as those ends, and without graphite 9 of the 15 precursors didn't decompose below 650 °C. Most of the processes that grew the metal burn the ligands of Ru, Rh or Ir, and none confirms the model's growth from a chloride, or of a silicide or an aluminide. The model also missed our pass mark on published processes for Co, Cu, Ni, Pt, W and four nitrides, with no silicide or aluminide among them. They were listed beforehand, but the model was then changed after runs on closely related cycles, and a few weren't calculated. In rev-vdW-DF2 it grew the metal in 13 of 15 that did (7 if every adsorbate crowds every other, and 4 in RPBE), though two of those were only a Cu precursor's own decomposition. The count stayed at 13 until more of nitrogen's steps were added, which made it 14, but that came after these results had been seen, so the gain is no test. It grew the metal in just 2 of 12 more that had been set aside as poorer tests. It grew a conducting nitride in 2 of 10 that did, and only from 450 °C. Of 28 that gave an oxide, another nitride or nothing, it wrongly grew the conductor in 11 (4 with that crowding), and nothing in 14. With O₂ or O₃ as the only co-reactant, all 12 processes of Co, Cu, Ni and W really gave oxides, but it gave the metal in 7. It was off by a mean 122 K (23% of the absolute temperature; +89 K with its sign) in 11 lowest reported temperatures of growth, most of all on the nitrides, against 79 K for guessing their median. In 11 temperatures of decomposition, many only bounds and none on Cu or Ni, it was off by 264 K (51%; +264 K), or 135 K (26%; +84 K) with graphite, against 66 K. Those figures count as 650 °C the 2 that didn't grow below that, and the 7 that didn't decompose (1 with graphite)."], "members": [{"member": "Mo₃Si(110)", "note": "Any metal from the precursor by itself grows at this compound face's rates, though it would soon cover the face, so such growth may be false. The precursor's carbon has no sink in the model's main runs, so any that stays shuts the face, and limits the growth by assumption. A lack of deposition by the precursor alone, or a window's upper end, is therefore no sign that it's stable. In the other limit, if its carbon can also become graphite with no barrier, which may be too easy, the precursor alone still stops up to 650 °C in rev-vdW-DF2. Other residues, or fragments that don't reach bare C, can still shut the face, so that is no sign of stability either. ", "rev-vdW-DF2": 0.0, "r²SCAN+rVV10": 0.0, "optB88-vdW": 0.0, "RPBE": 0.0}, {"member": "Mo₅Si₃(110)", "note": "Any metal from the precursor by itself grows at this compound face's rates, though it would soon cover the face, so such growth may be false. The precursor's carbon has no sink in the model's main runs, so any that stays shuts the face, and limits the growth by assumption. A lack of deposition by the precursor alone, or a window's upper end, is therefore no sign that it's stable. In the other limit, if its carbon can also become graphite with no barrier, which may be too easy, the precursor alone first goes on depositing at 450 °C in rev-vdW-DF2. Only bare C atoms and chains become graphite, so any other fragments can jam the face, and delay that by over 100 K.", "rev-vdW-DF2": 0.0, "r²SCAN+rVV10": 0.0, "optB88-vdW": 0.0, "RPBE": 0.0}, {"member": "hexagonal MoSi₂(10-11)", "note": "The precursor's carbon has no sink in the model's main runs, so any that stays shuts the face, and limits the growth by assumption. A lack of deposition by the precursor alone, or a window's upper end, is therefore no sign that it's stable. In the other limit, if its carbon can also become graphite with no barrier, which may be too easy, the precursor alone still stops up to 650 °C in rev-vdW-DF2. Other residues, or fragments that don't reach bare C, can still shut the face, so that is no sign of stability either.", "rev-vdW-DF2": 0.0, "r²SCAN+rVV10": 0.0, "optB88-vdW": 0.0, "RPBE": 0.0}, {"member": "tetragonal MoSi₂(110)", "note": "Any metal from the precursor by itself grows at this compound face's rates, though it would soon cover the face, so such growth may be false. The precursor's carbon has no sink in the model's main runs, so any that stays shuts the face, and limits the growth by assumption. A lack of deposition by the precursor alone, or a window's upper end, is therefore no sign that it's stable. In the other limit, if its carbon can also become graphite with no barrier, which may be too easy, the precursor alone first goes on depositing at 225 °C in rev-vdW-DF2. Only bare C atoms and chains become graphite, so any other fragments can jam the face, and delay that by over 100 K. Up to 400 °C the film is etched as MoCl4 in only some functionals (400 °C in RPBE), so that may be their error.", "rev-vdW-DF2": 0.0, "r²SCAN+rVV10": 0.0, "optB88-vdW": 0.0, "RPBE": 0.0}, {"member": "tetragonal MoSi₂(112)", "note": "The precursor's carbon has no sink in the model's main runs, so any that stays shuts the face, and limits the growth by assumption. A lack of deposition by the precursor alone, or a window's upper end, is therefore no sign that it's stable. In the other limit, if its carbon can also become graphite with no barrier, which may be too easy, the precursor alone still stops up to 650 °C in rev-vdW-DF2. Other residues, or fragments that don't reach bare C, can still shut the face, so that is no sign of stability either.", "rev-vdW-DF2": 0.0, "r²SCAN+rVV10": 0.0, "optB88-vdW": 0.0, "RPBE": 0.0}], "agreement": {"margin": 25.0, "all methods but RPBE": {"on_each_member's_sign": {"agree": 0, "disagree": 0, "too_close_to_tell": 5}, "on_each_pair's_order": {"agree": 0, "disagree": 0, "too_close_to_tell": 10}}, "all methods": {"on_each_member's_sign": {"agree": 0, "disagree": 0, "too_close_to_tell": 5}, "on_each_pair's_order": {"agree": 0, "disagree": 0, "too_close_to_tell": 10}}, "r²SCAN+rVV10 against rev-vdW-DF2": {"on_each_member's_sign": {"agree": 0, "disagree": 0, "too_close_to_tell": 5}, "on_each_pair's_order": {"agree": 0, "disagree": 0, "too_close_to_tell": 10}, "mean_difference": 0.0, "mean_absolute_difference_as_percent_of_the_mean_size": null, "mean_absolute_difference_in_changes_between_members_as_percent_of_their_mean_size": null}, "optB88-vdW against rev-vdW-DF2": {"on_each_member's_sign": {"agree": 0, "disagree": 0, "too_close_to_tell": 5}, "on_each_pair's_order": {"agree": 0, "disagree": 0, "too_close_to_tell": 10}, "mean_difference": 0.0, "mean_absolute_difference_as_percent_of_the_mean_size": null, "mean_absolute_difference_in_changes_between_members_as_percent_of_their_mean_size": null}, "RPBE against rev-vdW-DF2": {"on_each_member's_sign": {"agree": 0, "disagree": 0, "too_close_to_tell": 5}, "on_each_pair's_order": {"agree": 0, "disagree": 0, "too_close_to_tell": 10}, "mean_difference": 0.0, "mean_absolute_difference_as_percent_of_the_mean_size": null, "mean_absolute_difference_in_changes_between_members_as_percent_of_their_mean_size": null}}}]}